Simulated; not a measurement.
{"reaction": "MoBr4 + SiH3N(CH3)2 → Mo(N(CH3)2)Br3 + SiH3Br", "what": "Exchange of ligands in the gas: Br on Mo changes places with N(CH3)2 on the Si of SiH3N(CH3)2.", "about": "One reaction of two uncharged molecules in the gas. The first is a precursor for atomic layer or chemical vapour deposition, a fragment of one or the product of its earlier exchanges, and the other a co-reactant, etchant, by-product or radical that it may meet. Such reactions run where doses overlap, and are only analogues of those on a surface. The reaction was listed by rule, so the same pair may react faster in another way, and its molecules may never have been made. Each is taken as a monomer, though some, such as BH3 and many of Al's, dimerise. Formulas show which atoms are joined, and no multiple bonds.", "method": {"program": "PySCF 2.15.1, in Gaussian basis sets with density fitting. Elements beyond Kr have scalar-relativistic core potentials, and lighter ones no relativity.", "search": "The learned potential OrbMol-v2 searched each molecule's shapes, conformers and spins. It sought the path from random guesses with the bonds half made, and by drawing the free molecules together, and followed each saddle down on both sides. Isomers of one complex are taken to interconvert freely.", "structures": "The lowest few forms of each molecule and the lowest path's saddles were relaxed in ωB97X-D3(BJ), in def2-TZVP with def2-SVP on C and H. So were that path's intermediates, and the reactants' complex and the deepest one where the potential binds them by over 34 kJ/mol, in one whole spin. That functional also gave the harmonic vibrations (by finite differences), the dipoles, the Mayer bond orders and the Hirshfeld charges, whose free atoms are spherical, spin-restricted Hartree–Fock ones.", "energies": "Single points on those structures in def2-TZVPD, with no counterpoise correction. ωB97M-V is the main method, and each molecule has the spin that is lowest in it. Open shells are unrestricted, and so is a singlet saddle, pair's complex or molecule with a partly filled d shell, where ωB97X-D3(BJ) finds that lower. Those states were tested for stability only in that functional, from which the others start. The d⁰ molecules of Cr, Ru and Os were tested too, unless a doubt says otherwise, but are taken as open shells only where all four functionals prefer that by 8 kJ/mol or more, since exact exchange favours it. Other singlet molecules are restricted and untested. r²SCAN has no exact exchange, and usually puts barriers too low. Spin–orbit coupling is left out, but for the levels of free O, OH and halogen atoms, which are from separate first-order PBE0 runs in our DFT code.", "thermal_terms": "Ideal gases at 1 bar, of rigid rotors with unscaled harmonic vibrations, each in one conformer. The entropy of modes under about 100 cm⁻¹ is damped by Grimme's formula. All the methods share these terms.", "rates": "Transition-state theory from the free reactants over each saddle, with Eckart's tunnelling. That is in series with their meeting, as hard spheres 5 Å across, and with the products' parting, by detailed balance with such a meeting (or for a single product, with its falling apart at kT/h). They're forward rates, in the limit of high pressure, with any complex in a steady state. An error of 10 kJ/mol changes one eightfold at 300 °C. The shared entropies' error can be tenfold too, and isn't in the spread."}, "known_errors": ["Against measurements on small molecules, ωB97M-V missed three of our five marks. Its reaction enthalpies are off by 7 kJ/mol on average (8%) in 27 cases with no transition metal, which passed, and by 20 (24%) in 14 with one, which missed. Its 16 rates of abstraction are off threefold on average, which passed. Its 12 other rates are off twentyfold, and their changes between like cases by 106%, which missed. The worst are its only two of transition metals: Ti(NMe2)4 with NH3 is ten million times too slow, for no known reason, and Fe(CO)4 with H2, which changes spin, 20,000 times too fast. Its 20 activation energies are off by 7 kJ/mol (42%), which missed. In that order CCSD(T), which lacks that Ti case, is off by 6%, 16%, elevenfold, eightfold and 21%. Four more cases have no calculated rate. Nearly all the rates are of silanes and germanes, and none is of Mo, W, Ru, Rh or Ir, nor of an exchange between centres, a silylation, an addition to an oxo or a transfer of O.", "In 47 random cases with a rate, most of them small, a separate search from other random starts gave one over ten times higher in 1 (2%), by 300,000 times, and over ten times lower in 2.", "DFT refines only the potential's lowest saddle for a stage, unless that fails. "], "molecules": {"MoBr4": {"spin": "triplet", "other_spins_over_it_kJ_mol": {"singlet, as one determinant that mixes spins (⟨S²⟩ is 1.00 in ωB97M-V), so the pure spin's gap can be twice this": {"ωB97M-V": 33.7, "PW6B95-D3(BJ)": 31.6, "PBE0-D3(BJ)": 34.6, "r²SCAN-D4": 41.5}}, "reacting_bonds": ["Mo–Br 2.36 Å, order 1.17"], "charges_e": ["Mo +0.49"], "dipole_D": 0.0, "symmetry_number": 12}, "SiH3N(CH3)2": {"spin": "singlet", "reacting_bonds": ["Si–N 1.72 Å, order 1.11"], "charges_e": ["Si +0.34"], "dipole_D": 1.06, "symmetry_number": 1}, "Mo(N(CH3)2)Br3": {"spin": "triplet", "other_spins_over_it_kJ_mol": {"singlet, as one determinant that mixes spins (⟨S²⟩ is 0.91 in ωB97M-V), so the pure spin's gap can be twice this": {"ωB97M-V": 29.8, "PW6B95-D3(BJ)": 26.3, "PBE0-D3(BJ)": 29.6, "r²SCAN-D4": 35.1}}, "reacting_bonds": ["Mo–N 1.85 Å, order 1.22"], "charges_e": ["Mo +0.53"], "dipole_D": 5.34, "symmetry_number": 1}, "SiH3Br": {"spin": "singlet", "reacting_bonds": ["Si–Br 2.21 Å, order 1.13"], "charges_e": ["Si +0.31"], "dipole_D": 1.37, "symmetry_number": 3}}, "reaction_enthalpy_at_298_K_kJ_mol": {"ωB97M-V": -26.7, "PW6B95-D3(BJ)": -17.9, "PBE0-D3(BJ)": -24.3, "r²SCAN-D4": -20.6, "range": "8.8 kJ/mol, 39% of their mean size", "signs": "agree"}, "of_which_zero_point_kJ_mol": -0.8, "reaction_entropy_at_298_K_J_mol_K": 5.7, "ωB97M-V_reaction_free_energy_at_1_bar_kJ_mol": {"100 °C": -28.8, "200 °C": -29.4, "300 °C": -30.1, "400 °C": -30.8}, "paths": [{"whole_spin": "triplet", "tries": 128, "path": "The lowest found. A lower one may exist.", "stages": [{"saddle_between": "the reactants' complex and the products' complex, by descents in DFT", "imaginary_mode_cm-1": "103i", "enthalpy_over_the_free_reactants_at_298_K_kJ_mol": {"ωB97M-V": -3.5, "PW6B95-D3(BJ)": -1.2, "PBE0-D3(BJ)": -4.2, "r²SCAN-D4": 8.5, "range": "12.7 kJ/mol, of values near zero", "signs": "differ"}, "of_which_zero_point_kJ_mol": 6.4, "entropy_at_298_K_J_mol_K": -192.5, "parting": ["Mo–Br 2.68 Å, order 0.51", "Si–N 2.30 Å, order 0.32"], "forming": ["Mo–N 1.99 Å, order 0.81", "Si–Br 2.31 Å, order 0.86"], "charge_on_the_first_reactants_atoms_e": -0.03, "spin_on_them": 1.92, "structure_Å": "Mo 0.00 0.00 0.00; Br 1.65 1.64 0.54; Br 0.03 -2.13 1.07; Br 1.05 -0.66 -2.08; Br -1.38 0.92 2.11; C -2.26 -0.28 -1.90; H -1.74 -0.04 -2.84; H -3.34 -0.09 -2.01; H -2.11 -1.34 -1.68; N -1.75 0.54 -0.79; C -1.72 1.97 -1.15; H -1.42 2.57 -0.28; H -1.02 2.16 -1.98; H -2.73 2.28 -1.46; Si -3.25 0.24 0.93; H -3.17 -1.16 0.48; H -3.96 1.23 0.10; H -4.10 0.18 2.16"}], "lowest_complexes_found": [{"what": "the reactants' complex", "enthalpy_over_the_free_reactants_at_298_K_kJ_mol": {"ωB97M-V": -78.5, "PW6B95-D3(BJ)": -73.4, "PBE0-D3(BJ)": -72.0, "r²SCAN-D4": -58.9, "range": "19.6 kJ/mol, 28% of their mean size", "signs": "agree"}, "entropy_at_298_K_J_mol_K": -186.9, "parting": ["Mo–Br 2.40 Å, order 1.07", "Si–N 1.81 Å, order 0.82"], "forming": ["Mo–N 2.33 Å, order 0.35", "Si–Br 3.31 Å, order 0.05"], "charge_on_the_first_reactants_atoms_e": -0.1, "spin_on_them": 1.95}]}], "rates": {"°C": [100, 200, 300, 400], "log10_rate_constant_cm3_per_molecule_and_s": {"ωB97M-V": [-16.0, -15.9, -15.7, -15.6], "PW6B95-D3(BJ)": [-16.3, -16.1, -16.0, -15.8], "PBE0-D3(BJ)": [-15.9, -15.8, -15.7, -15.6], "r²SCAN-D4": [-17.7, -17.2, -16.8, -16.6], "range": [1.8, 1.4, 1.1, 1.0]}, "ωB97M-V_log10_chance_per_collision": [-6.4, -6.4, -6.3, -6.2], "ωB97M-V_limited_at_300_°C_by": "a saddle", "ωB97M-V_tunnelling_factor_at_the_highest_saddle": [1.0, 1.0, 1.0, 1.0]}, "doubts": ["Some of these results are doubtful; see the notes after them."], "notes_on_the_results": {"doubts": ["DFT didn't confirm the potential's lowest saddle for a stage of the triplet path, so the one given is from its next, which was up to 39 kJ/mol higher.", "Its highest saddle lies below the free reactants in electronic energy, where transition-state theory overstates the rate. No barrier was sought on the way into the complex before it."]}, "run_times": ["search over shapes, conformers and spins, with the learned potential OrbMol-v2, 4 runs (5 to 13 atoms): 15 to 75 s each on 4 vCPUs (AMD EPYC).", "ωB97X-D3(BJ) relaxations and vibrations, and single points in four functionals, in PySCF (5 atoms): 6,673 s on 16 vCPUs (Intel Xeon).", "ωB97X-D3(BJ) relaxations and vibrations, and single points in four functionals, in PySCF, 2 runs (5 to 13 atoms): 60 to 245 s each on 4 vCPUs (AMD EPYC).", "ωB97X-D3(BJ) relaxations and vibrations, and single points in four functionals, in PySCF (13 atoms): 8,044 s on 8 vCPUs (AMD EPYC).", "search for a reaction's path, with the learned potential OrbMol-v2, 2 runs (18 atoms): 667 to 720 s each on 16 vCPUs (AMD EPYC).", "ωB97X-D3(BJ) saddle search and vibrations, and single points in four functionals, in PySCF (18 atoms): 41,946 s on 16 vCPUs (AMD EPYC).", "ωB97X-D3(BJ) relaxation of a complex, its vibrations, and single points in four functionals, in PySCF (18 atoms): 5,596 s on 16 vCPUs (AMD EPYC)."]}